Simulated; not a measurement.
{"formula": "Cm6ReO12", "space_group": "R-3", "property": "magnetic ordering temperature, exchange couplings and magnons", "method": {"name": "r²SCAN linear response, with a classical Monte Carlo", "program": "The DFT code and UppASD 6.0.2", "known_error": "On insulators it came within a fifth of the measured ordering temperature for 10 of 16 in our first test, but within a quarter for only 3 of 11 in a second, where it gave 0.5 to 5 times the measured one."}, "notes": ["These values belong to the calculated collinear order, which may well not be the real one, and another order would have others.", "The spins are turned slightly, with all the electrons free to relax, and the energy is mapped on E = −Σ J e·e over pairs of unit vectors, so a positive J favours parallel spins.", "The response is on a k-mesh of 60 points, with 392 empty bands and a smearing of 0.05 eV.", "The Curie–Weiss temperature is much rougher than an ordering temperature, and can have the wrong sign where couplings compete.", "The remaining notes are on the crystal's structure and ground state.", "Nearly all the compounds of Cm from which the hull is built are copies of like elements' compounds, so a missing competing phase is likelier than usual.", "The magnetic orders were compared without spin–orbit coupling, which is strong on Re, and can change which is lowest.", "r²SCAN can choose the wrong magnetic order, or give one to a crystal that really has none."], "caution": "Some of these results are doubtful; see the notes after them.", "values": {"neel_temperature_K": null}, "structure": {"cell": {"a": 10.062, "c": 9.592}, "sites": [["Cm", "18f", 0.0463, 0.2566, 0.6462], ["Re", "3a", 0, 0, 0], ["O", "18f", 0.0367, 0.2243, 0.4019], ["O", "18f", 0.0387, 0.1792, 0.8916]], "relaxed_in": "r²SCAN", "starting_structure": "a guess, made by putting other elements into another crystal's structure, with its cell estimated from like compounds, by learned potentials and a fit to DFT's volumes"}, "ground_state": {"method": "r²SCAN", "program": "dft", "energy_above_hull_meV_per_atom": 5, "magnetic_order": "antiferromagnetic"}, "notes_on_the_results": {"notes": ["Because of the f moments of Cm, none of the figures below is given as a value.", "In this calculation it is an insulator. Its spins are Cm 6.92 and Re 0.83 μB, as the DFT code shares out the whole cell's spin among its atoms, which gives them much of what they induce around them. Spin–orbit coupling is left out, and the functional describes the f moments of Cm badly, so what follows may be far from the truth.", "The chief couplings in meV, each with the first atom's number of such neighbours and how their spins lie: Cm–Re +4.86 (0.333 at 3.67 Å, parallel), −0.64 (0.667 at 3.67 Å, opposed), +2.47 (0.333 at 4.15 Å, parallel), −1.16 (0.667 at 4.15 Å, opposed); Cm–Cm −5.36 to −3.63 (4 at 3.68 Å, 67% opposed), −5.29 to −3.61 (2 at 3.71 Å, 67% opposed), −5.41 (1 at 3.75 Å, 67% opposed), −2.31 (0.667 at 4.13 Å, parallel), −1.68 (1.33 at 4.13 Å, opposed).", "All of one atom's couplings add up to: Cm +13.2, Re +21.0 meV. In such a sum each counts as positive where it favours this order. The model fades them out between 7 and 14 Å, and each sum is of the faded ones, though the chief couplings are given whole. Pairs that the crystal's symmetry relates have different couplings in this order, which no Heisenberg model on a rigid lattice would give. One cause may be that the order strains the cell, so that the pairs' lengths differ from those listed by up to 0.07 Å. The couplings are therefore averaged, and then add up to: Cm +11.1, Re −3.25 meV. In the model, parallel spins lie 20 meV per spin above this order, with the structure held.", "Cooled in UppASD, the model ends in a spiral or canted state, 1.2 meV per spin below this order. That gain is 21.7% of the cooled state's energy. In that state the Cm–Cm pairs at 3.68 Å that are parallel in this order have a mean cosine of −0.68, and the Cm–Cm pairs at 3.71 Å that are opposed in this order have a mean cosine of +0.12. That is for the averaged couplings. With those that were calculated, a small turn lowers this order's energy markedly, so a canted state or another order may lie lower.", "In a classical Monte Carlo (UppASD) the cooled state orders at 9.5 K, against 50 K in mean field. That state isn't the collinear order that was calculated. Couplings from small turns may not hold so far from the calculated order, so they suggest only that turning some spins would lower it. The Curie–Weiss temperature is −146 K for these classical spins.", "In our tests this response put near neighbours' couplings up to about 4 meV too far in favour of the order that it started from. With couplings as weak as these, that can decide whether the order is stable, and raise its temperature and its magnons' energies and speeds.", "With the same couplings, quantum spins that all had one S would have mean-field and Curie–Weiss temperatures (S + 1)/S times as large as these classical ones. But the model's moments differ in size, and if the real spins do too, no such factor holds.", "The remaining notes are on the crystal's structure and ground state.", "In its magnetic order, a distortion strains the crystal by up to 0.7% and shifts atoms by up to 0.07 Å, which is averaged out in the structure that is given.", "The ground state's band edges weren't searched for again with spin–orbit coupling, so its gap with that may be too wide.", "Without a U, the gap in r²SCAN of a compound with moments on an open d shell can be several times too narrow."]}, "run_times": {"this_property": ["r²SCAN single point (38 atoms, 32 k-points, spin-polarised, light settings): 60 s on 16 vCPUs (Intel Xeon).", "r²SCAN single point with exchange couplings (38 atoms, 60 k-points, spin-polarised): 72 min on 32 vCPUs (Intel Xeon).", "UppASD, classical Heisenberg Monte Carlo temperature scan with the model's ground state (14 spins and 2,110 couplings per cell, supercells of some thousands of spins): 49 s on 16 vCPUs (AMD EPYC).", "Together these used 39 vCPU-hours."]}}